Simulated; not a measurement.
{"material": "P2/c ZnWO₄(010) on P3₂21 SiO₂(01-11)", "family": "junctions of semiconductors and insulators", "design": {"substrate": "SiO2", "film": "ZnWO4", "fit": 1}, "method": "One abrupt interface between two stoichiometric slabs in vacuum, at 0 K, with the film strained to the substrate. Indices are on the axes of each space group's standard setting. Each crystal was relaxed beforehand in r²SCAN+rVV10 in VASP. The learned potential PET-MAD ranked its faces and endings, and with D3 chose the arrangement, and but for magnetic metals and some other magnets set the film's thinning and inner displacements and each slab's far face, which DFT holds as they are. r²SCAN+rVV10 in our DFT code (PAW, 480 eV, dipole correction) relaxed up to 6 Å on each side of the interface, and the same atoms of each slab alone, for up to three pairs of endings. The values are those of the pair with the highest work of separation less the cost of its two cuts, which is the potential's less what the bare slabs gain in DFT. Band edges are those of the unstrained bulk crystals in HSE06, plus any spin–orbit shift from r²SCAN in VASP, lined up by the atoms' potentials in each slab's middle, and followed to the interface along any field there.", "check_against_measurements": {"summary": "The valence offsets were compared with published measurements on 103 pairs, whatever face was measured, and the conduction offsets on 40, many of them derived from measured gaps. They were 0.91 and 0.93 eV off (root mean square). Half of the valence offsets were within 0.38 eV, but 19 missed by over 1 eV, and the worst by 3.9 eV. Sorted afterwards, those with a face that is said to be made neutral by a partly filled plane, or with a warning of a field, did no better than predicting no change, and those with a gap of over 6 eV were about 1.2 eV off. The work and the dipole are unchecked. About a fifth of the library was added after this comparison: most of its magnets, ordered alloys and semimetals, every crystal of over 24 atoms, and those with Pr, Nd or a noble gas.", "properties": {"valence offset": {"bar": "missed, with a mean error in a change of 0.92 eV, against a bar of 0.35 and 1.76 for predicting no change", "least_change_taken_as_resolved": "0.95 eV"}, "conduction offset": {"bar": "missed, with a mean error in a change of 0.70 eV, against a bar of 0.35 and 1.42 for predicting no change", "least_change_taken_as_resolved": "0.95 eV"}}}, "warnings": ["Nothing tests how far the two crystals would react in time, or whether this interface could be grown. Other faces, endings or oxygen contents can give very different values."], "caution": "Some of these results are doubtful; see the notes after them.", "substrate": {"formula": "SiO2", "space_group": "P3_221", "lattice_lengths_A": [4.874, 4.874, 5.383], "face": "(01-11)", "cells_in_the_ending": 1, "outer_planes_before_relaxing": "O, SiO at 0.9 Å, SiO₂ at 1.3 Å, SiO at 1.7 Å", "on_the_relaxed_bare_face": "each element's outermost atom lies at a depth of 0.0 Å for O and 0.9 Å for Si", "hse06_gap_eV": 7.86, "r2scan_rvv10_gap_without_spin_orbit_coupling_eV": 6.59, "spin_orbit_coupling_included": false, "bare_ionisation_energy_eV": 9.22, "bare_electron_affinity_eV": 1.36}, "film": {"formula": "ZnWO4", "space_group": "P2/c", "lattice_lengths_A": [4.661, 5.689, 4.908], "face": "(010)", "cells_in_the_ending": 1, "outer_planes_before_relaxing": "O₂, Zn at 0.3 Å, W at 1.1 Å, O₂ at 1.6 Å", "on_the_relaxed_bare_face": "each element's outermost atom lies at a depth of 0.0 Å for O, 0.5 Å for Zn and 1.1 Å for W", "note": "The lattice lengths are the unstrained crystal's, and the bare levels the strained film's.", "hse06_gap_eV": 4.35, "r2scan_rvv10_gap_without_spin_orbit_coupling_eV": 3.26, "spin_orbit_coupling_included": true, "bare_ionisation_energy_eV": 8.07, "bare_electron_affinity_eV": 3.72}, "fit": "3 cells of ZnWO₄(010) on 2 of SiO₂(01-11), with [001] along [2-1-10], in 66.7 Å² and 252 atoms; the film is strained by −0.6% and −2.3% in the plane and +1.7% along its normal", "values": {"valence_offset_eV": 0.36, "conduction_offset_eV": -3.16, "work_of_separation_J_per_m2": 0.64, "shortest_distance_across_A": 1.66, "interface_dipole_eV": -0.79, "alignment": "straddling (type I), with the lower conduction edge in ZnWO₄ and the higher valence edge in ZnWO₄"}, "standard_errors": {"valence_offset_eV": 0.13, "conduction_offset_eV": 0.13, "interface_dipole_eV": 0.13}, "definitions": {"valence_offset_eV": "The film's valence edge less the substrate's.", "conduction_offset_eV": "The film's conduction edge less the substrate's.", "work_of_separation_J_per_m2": "The energy to part the interface into two relaxed slabs, with the film still strained.", "shortest_distance_across_A": "The shortest distance between an atom of the substrate and one of the film.", "interface_dipole_eV": "How far joining raises the film's levels against the substrate's, from where a common vacuum level puts them.", "standard_errors": "Rough allowances for tied endings, a field in a slab, charge in r²SCAN's bands or a semimetal's gap on the k-mesh. They aren't statistical, and leave out the method's own error."}, "search": ["the learned potential PET-MAD, with D3's dispersion, relaxed 32 placings, and has a work of separation of 0.62 J/m² for this one", "SiO₂ ends, before relaxing and in one cell of its face, in O, SiO at 0.9 Å, SiO₂ at 1.3 Å, SiO at 1.7 Å", "ZnWO₄ ends, before relaxing and in one cell of its face, in O₂, Zn at 0.3 Å, W at 1.1 Å, O₂ at 1.6 Å"], "other_endings": [], "bonding": "shortest distance across 1.66 Å (O–Si, the film's atom first); contacts within 1.17 times their covalent radii and 0.7 Å of both atoms' shortest: O–Si 1.5 per nm² at 1.66 Å, Zn–O 1.5 per nm² at 1.84 Å", "structure": {"cell_A": [[4.874, 0.0, 0.0], [0.0, 13.681, 0.0], [0.0, 0.0, 56.0]], "symbols": "O Si O O Si O O Si O O Si O O Si O O Si O O Si O O Si O O Si O O Si O O Si O O Si O O Si O O Si O O Si O O Si O O Si O O Si O O Si O O Si O O Si O O Si O O Si O O Si O O Si O O Si O O Si O O Si O O Si O O Si O O Si O O Si O O Si O O Si O O Si O O Si O O O Zn W O O O O W Zn O O O O Zn W O O O O W Zn O O O O Zn W O O O O W Zn O O O O Zn W O O O O W Zn O O O O Zn W O O O O W Zn O O O O Zn W O O O O W Zn O O O O Zn W O O O O W Zn O O O O Zn W O O O O W Zn O O O O Zn W O O O O W Zn O O O O Zn W O O O O W Zn O O O O Zn W O O O O W Zn O O O O Zn W O O O O W Zn O O", "substrate_atoms": 108, "positions_from_the_learned_potential_A": [[3.54, 5.48, 6.94], [3.81, 0.56, 8.91], [1.81, 3.47, 7.74], [4.76, 1.62, 8.2], [2.73, 4.82, 8.05], [2.3, 0.99, 8.75], [1.65, 5.86, 8.84], [1.31, 2.27, 8.62], [3.58, 4.31, 9.41], [1.1, 2.71, 10.18], [3.59, 4.7, 10.94], [4.15, 0.84, 10.85], [4.59, 5.97, 11.23], [0.17, 2.24, 11.38], [2.18, 5.14, 11.58], [4.02, 3.39, 11.8], [1.16, 6.33, 11.8], [1.11, 1.92, 12.63], [1.11, 6.65, 13.37], [1.13, 2.18, 14.23], [4.11, 5.11, 14.38], [2.09, 3.44, 14.55], [0.17, 6.4, 14.66], [4.53, 2.52, 14.78], [1.67, 0.85, 14.95], [3.57, 3.78, 15.1], [1.11, 6.16, 15.95], [3.54, 4.04, 16.69], [1.13, 6.42, 17.55], [1.67, 2.51, 17.7], [4.53, 0.84, 17.87], [2.61, 3.8, 17.98], [4.53, 6.76, 18.1], [1.67, 5.08, 18.27], [1.13, 1.18, 18.42], [3.54, 3.55, 19.27], [1.11, 1.44, 20.02], [3.59, 3.87, 20.86], [1.73, 6.78, 21.09], [4.55, 5.13, 21.12], [0.19, 1.25, 21.34], [2.11, 4.18, 21.41], [4.15, 2.55, 21.6], [1.14, 5.44, 21.75], [1.12, 1.04, 22.66], [1.05, 5.65, 23.33], [1.05, 1.26, 24.25], [4.03, 4.25, 24.46], [2.02, 2.46, 24.7], [0.23, 5.46, 24.72], [4.45, 1.65, 24.78], [4.18, 6.8, 24.91], [3.49, 2.92, 25.15], [1.31, 5.12, 25.83], [1.11, 12.32, 6.94], [1.37, 7.4, 8.91], [4.25, 10.31, 7.74], [2.32, 8.46, 8.2], [0.29, 11.66, 8.05], [4.74, 7.83, 8.75], [4.08, 12.7, 8.84], [3.75, 9.11, 8.62], [1.14, 11.15, 9.41], [3.54, 9.55, 10.18], [1.16, 11.54, 10.94], [1.71, 7.68, 10.85], [2.15, 12.81, 11.23], [2.61, 9.08, 11.38], [4.62, 11.98, 11.58], [1.58, 10.23, 11.8], [3.6, 13.17, 11.8], [3.54, 8.76, 12.63], [3.54, 13.49, 13.37], [3.57, 9.02, 14.23], [1.67, 11.96, 14.38], [4.53, 10.28, 14.55], [2.61, 13.24, 14.66], [2.09, 9.36, 14.78], [4.11, 7.69, 14.95], [1.13, 10.62, 15.1], [3.54, 13.0, 15.95], [1.11, 10.88, 16.69], [3.57, 13.26, 17.55], [4.11, 9.35, 17.7], [2.09, 7.68, 17.87], [0.17, 10.64, 17.98], [2.09, 13.6, 18.1], [4.11, 11.92, 18.27], [3.57, 8.02, 18.42], [1.11, 10.39, 19.27], [3.54, 8.28, 20.02], [1.12, 10.7, 20.87], [4.11, 13.64, 21.18], [2.08, 11.99, 21.1], [2.66, 8.08, 21.34], [4.47, 11.03, 21.32], [1.69, 9.36, 21.57], [3.52, 12.26, 21.77], [3.69, 7.93, 22.58], [3.37, 12.39, 23.42], [3.65, 8.12, 24.19], [1.15, 11.11, 23.44], [4.56, 9.37, 24.7], [2.08, 12.11, 24.36], [2.1, 8.55, 24.48], [1.49, 13.51, 24.94], [1.2, 9.88, 24.55], [1.99, 10.95, 25.58], [2.3, 5.96, 49.06], [0.51, 8.18, 49.06], [3.84, 4.79, 48.56], [1.4, 7.07, 47.99], [4.78, 6.04, 47.45], [2.9, 8.1, 47.45], [0.48, 8.08, 46.29], [2.32, 6.06, 46.28], [3.84, 7.07, 45.8], [1.4, 9.35, 45.02], [3.09, 8.24, 44.69], [4.59, 5.9, 44.69], [2.14, 5.91, 43.29], [0.67, 8.23, 43.29], [3.84, 4.78, 42.98], [1.4, 7.07, 42.15], [4.74, 6.05, 41.7], [2.94, 8.08, 41.7], [0.5, 8.08, 40.51], [2.3, 6.05, 40.5], [3.84, 7.07, 40.05], [1.4, 9.34, 39.22], [3.1, 8.23, 38.91], [4.58, 5.91, 38.91], [2.14, 5.91, 37.5], [0.67, 8.23, 37.51], [3.84, 4.78, 37.2], [1.4, 7.07, 36.36], [4.74, 6.05, 35.92], [2.94, 8.08, 35.91], [0.5, 8.08, 34.72], [2.3, 6.05, 34.72], [3.84, 7.07, 34.27], [1.4, 9.34, 33.43], [3.1, 8.23, 33.13], [4.58, 5.91, 33.13], [2.1, 5.87, 31.77], [0.61, 8.26, 31.75], [3.79, 4.74, 31.43], [1.27, 6.99, 30.65], [4.6, 6.07, 30.24], [2.79, 8.09, 30.17], [0.31, 8.08, 28.96], [2.07, 6.08, 29.02], [3.61, 7.17, 28.51], [1.35, 9.35, 27.9], [2.8, 8.22, 27.34], [4.21, 5.84, 27.54], [2.3, 10.52, 49.06], [0.51, 12.74, 49.06], [3.84, 9.35, 48.56], [1.4, 11.63, 47.99], [4.78, 10.6, 47.45], [2.9, 12.66, 47.45], [0.48, 12.64, 46.29], [2.32, 10.62, 46.28], [3.84, 11.63, 45.8], [1.4, 0.23, 45.02], [3.09, 12.8, 44.69], [4.59, 10.46, 44.69], [2.14, 10.47, 43.29], [0.67, 12.79, 43.29], [3.84, 9.34, 42.98], [1.4, 11.63, 42.15], [4.74, 10.61, 41.7], [2.94, 12.64, 41.7], [0.5, 12.64, 40.51], [2.3, 10.61, 40.5], [3.84, 11.63, 40.05], [1.4, 0.22, 39.22], [3.1, 12.79, 38.91], [4.58, 10.47, 38.91], [2.14, 10.47, 37.5], [0.67, 12.79, 37.51], [3.84, 9.34, 37.2], [1.4, 11.63, 36.36], [4.74, 10.61, 35.92], [2.94, 12.64, 35.91], [0.5, 12.64, 34.72], [2.3, 10.61, 34.72], [3.84, 11.63, 34.27], [1.4, 0.22, 33.43], [3.1, 12.79, 33.13], [4.58, 10.47, 33.13], [2.17, 10.47, 31.75], [0.69, 12.84, 31.74], [3.81, 9.32, 31.42], [1.43, 11.64, 30.64], [4.77, 10.62, 30.19], [2.96, 12.65, 30.15], [0.55, 12.6, 28.97], [2.36, 10.6, 29.0], [3.9, 11.56, 28.48], [1.59, 0.03, 27.77], [3.15, 12.71, 27.35], [4.7, 10.43, 27.4], [2.3, 1.4, 49.06], [0.51, 3.62, 49.06], [3.84, 0.23, 48.56], [1.4, 2.51, 47.99], [4.78, 1.48, 47.45], [2.9, 3.54, 47.45], [0.48, 3.52, 46.29], [2.32, 1.5, 46.28], [3.84, 2.51, 45.8], [1.4, 4.79, 45.02], [3.09, 3.68, 44.69], [4.59, 1.34, 44.69], [2.14, 1.35, 43.29], [0.67, 3.67, 43.29], [3.84, 0.22, 42.98], [1.4, 2.51, 42.15], [4.74, 1.49, 41.7], [2.94, 3.52, 41.7], [0.5, 3.52, 40.51], [2.3, 1.49, 40.5], [3.84, 2.51, 40.05], [1.4, 4.78, 39.22], [3.1, 3.67, 38.91], [4.58, 1.35, 38.91], [2.14, 1.35, 37.5], [0.67, 3.67, 37.51], [3.84, 0.22, 37.2], [1.4, 2.51, 36.36], [4.74, 1.49, 35.92], [2.94, 3.52, 35.91], [0.5, 3.52, 34.72], [2.3, 1.49, 34.72], [3.84, 2.51, 34.27], [1.4, 4.78, 33.43], [3.1, 3.67, 33.13], [4.58, 1.35, 33.13], [2.23, 1.39, 31.63], [0.69, 3.66, 31.63], [3.88, 0.23, 31.41], [1.5, 2.55, 30.5], [4.85, 1.48, 30.06], [3.02, 3.52, 29.98], [0.58, 3.49, 28.79], [2.46, 1.46, 28.83], [4.04, 2.32, 28.36], [1.15, 5.04, 27.65], [3.43, 3.14, 26.8], [0.06, 1.13, 27.44]], "relaxed_positions_A": [[3.54, 5.48, 6.94], [3.81, 0.56, 8.91], [1.81, 3.47, 7.74], [4.76, 1.62, 8.2], [2.73, 4.82, 8.05], [2.3, 0.99, 8.75], [1.65, 5.86, 8.84], [1.31, 2.27, 8.62], [3.58, 4.31, 9.41], [1.1, 2.71, 10.18], [3.59, 4.7, 10.94], [4.15, 0.84, 10.85], [4.59, 5.97, 11.23], [0.17, 2.24, 11.38], [2.18, 5.14, 11.58], [4.02, 3.39, 11.8], [1.16, 6.33, 11.8], [1.11, 1.92, 12.63], [1.11, 6.65, 13.37], [1.13, 2.18, 14.23], [4.11, 5.11, 14.38], [2.09, 3.44, 14.55], [0.17, 6.4, 14.66], [4.53, 2.52, 14.78], [1.67, 0.85, 14.95], [3.57, 3.78, 15.1], [1.11, 6.16, 15.95], [3.54, 4.04, 16.69], [1.13, 6.42, 17.55], [1.67, 2.51, 17.7], [4.53, 0.84, 17.87], [2.61, 3.8, 17.98], [4.53, 6.76, 18.1], [1.67, 5.08, 18.27], [1.13, 1.18, 18.42], [3.54, 3.55, 19.27], [1.11, 1.44, 20.02], [3.59, 3.87, 20.86], [1.73, 6.78, 21.09], [4.56, 5.13, 21.12], [0.19, 1.24, 21.34], [2.11, 4.19, 21.41], [4.15, 2.55, 21.6], [1.14, 5.44, 21.75], [1.11, 1.04, 22.66], [1.04, 5.67, 23.33], [1.04, 1.26, 24.26], [4.03, 4.24, 24.45], [2.02, 2.46, 24.7], [0.23, 5.46, 24.72], [4.44, 1.65, 24.79], [4.17, 6.8, 24.91], [3.49, 2.92, 25.16], [1.31, 5.12, 25.82], [1.11, 12.32, 6.94], [1.37, 7.4, 8.91], [4.25, 10.31, 7.74], [2.32, 8.46, 8.2], [0.29, 11.66, 8.05], [4.74, 7.83, 8.75], [4.08, 12.7, 8.84], [3.75, 9.11, 8.62], [1.14, 11.15, 9.41], [3.54, 9.55, 10.18], [1.16, 11.54, 10.94], [1.71, 7.68, 10.85], [2.15, 12.81, 11.23], [2.61, 9.08, 11.38], [4.62, 11.98, 11.58], [1.58, 10.23, 11.8], [3.6, 13.17, 11.8], [3.54, 8.76, 12.63], [3.54, 13.49, 13.37], [3.57, 9.02, 14.23], [1.67, 11.96, 14.38], [4.53, 10.28, 14.55], [2.61, 13.24, 14.66], [2.09, 9.36, 14.78], [4.11, 7.69, 14.95], [1.13, 10.62, 15.1], [3.54, 13.0, 15.95], [1.11, 10.88, 16.69], [3.57, 13.26, 17.55], [4.11, 9.35, 17.7], [2.09, 7.68, 17.87], [0.17, 10.64, 17.98], [2.09, 13.6, 18.1], [4.11, 11.92, 18.27], [3.57, 8.02, 18.42], [1.11, 10.39, 19.27], [3.54, 8.28, 20.02], [1.11, 10.7, 20.87], [4.11, 13.64, 21.18], [2.07, 11.99, 21.1], [2.66, 8.08, 21.34], [4.47, 11.02, 21.32], [1.69, 9.36, 21.57], [3.52, 12.26, 21.77], [3.69, 7.93, 22.58], [3.36, 12.39, 23.42], [3.64, 8.12, 24.19], [1.13, 11.11, 23.44], [4.55, 9.37, 24.71], [2.07, 12.11, 24.37], [2.1, 8.55, 24.47], [1.48, 13.51, 24.93], [1.19, 9.89, 24.55], [2.0, 10.95, 25.57], [2.3, 5.96, 49.07], [0.51, 8.18, 49.07], [3.84, 4.79, 48.57], [1.4, 7.07, 48.0], [4.78, 6.04, 47.46], [2.9, 8.1, 47.46], [0.48, 8.08, 46.3], [2.32, 6.06, 46.29], [3.84, 7.07, 45.81], [1.4, 9.35, 45.03], [3.09, 8.24, 44.69], [4.59, 5.9, 44.7], [2.14, 5.91, 43.29], [0.67, 8.23, 43.3], [3.84, 4.79, 42.99], [1.4, 7.07, 42.16], [4.74, 6.05, 41.71], [2.94, 8.08, 41.7], [0.5, 8.09, 40.51], [2.3, 6.05, 40.51], [3.84, 7.07, 40.06], [1.4, 9.35, 39.23], [3.11, 8.23, 38.92], [4.58, 5.91, 38.92], [2.14, 5.91, 37.51], [0.67, 8.23, 37.52], [3.84, 4.79, 37.21], [1.4, 7.07, 36.37], [4.74, 6.05, 35.92], [2.94, 8.08, 35.92], [0.5, 8.09, 34.73], [2.3, 6.05, 34.73], [3.84, 7.07, 34.28], [1.4, 9.35, 33.44], [3.11, 8.23, 33.14], [4.58, 5.91, 33.14], [2.1, 5.87, 31.76], [0.6, 8.25, 31.76], [3.8, 4.74, 31.42], [1.28, 7.01, 30.65], [4.6, 6.06, 30.22], [2.79, 8.08, 30.17], [0.32, 8.07, 28.97], [2.09, 6.06, 29.02], [3.63, 7.13, 28.51], [1.36, 9.34, 27.91], [2.82, 8.21, 27.35], [4.24, 5.83, 27.52], [2.3, 10.52, 49.07], [0.51, 12.74, 49.07], [3.84, 9.35, 48.57], [1.4, 11.63, 48.0], [4.78, 10.6, 47.46], [2.9, 12.66, 47.46], [0.48, 12.64, 46.3], [2.32, 10.62, 46.29], [3.84, 11.63, 45.81], [1.4, 0.23, 45.03], [3.09, 12.8, 44.69], [4.59, 10.46, 44.7], [2.14, 10.47, 43.29], [0.67, 12.79, 43.3], [3.84, 9.35, 42.99], [1.4, 11.63, 42.16], [4.74, 10.61, 41.71], [2.94, 12.64, 41.7], [0.5, 12.65, 40.51], [2.3, 10.61, 40.51], [3.84, 11.63, 40.06], [1.4, 0.23, 39.23], [3.11, 12.79, 38.92], [4.58, 10.47, 38.92], [2.14, 10.47, 37.51], [0.67, 12.79, 37.52], [3.84, 9.35, 37.21], [1.4, 11.63, 36.37], [4.74, 10.61, 35.92], [2.94, 12.64, 35.92], [0.5, 12.65, 34.73], [2.3, 10.61, 34.73], [3.84, 11.63, 34.28], [1.4, 0.23, 33.44], [3.11, 12.79, 33.14], [4.58, 10.47, 33.14], [2.17, 10.47, 31.76], [0.69, 12.84, 31.74], [3.81, 9.32, 31.41], [1.44, 11.64, 30.63], [4.78, 10.61, 30.19], [2.97, 12.65, 30.14], [0.55, 12.6, 28.97], [2.36, 10.6, 29.0], [3.9, 11.56, 28.48], [1.6, 0.03, 27.79], [3.14, 12.71, 27.34], [4.71, 10.43, 27.41], [2.3, 1.4, 49.07], [0.51, 3.62, 49.07], [3.84, 0.23, 48.57], [1.4, 2.51, 48.0], [4.78, 1.48, 47.46], [2.9, 3.54, 47.46], [0.48, 3.52, 46.3], [2.32, 1.5, 46.29], [3.84, 2.51, 45.81], [1.4, 4.79, 45.03], [3.09, 3.68, 44.69], [4.59, 1.34, 44.7], [2.14, 1.35, 43.29], [0.67, 3.67, 43.3], [3.84, 0.23, 42.99], [1.4, 2.51, 42.16], [4.74, 1.49, 41.71], [2.94, 3.52, 41.7], [0.5, 3.53, 40.51], [2.3, 1.49, 40.51], [3.84, 2.51, 40.06], [1.4, 4.79, 39.23], [3.11, 3.67, 38.92], [4.58, 1.35, 38.92], [2.14, 1.35, 37.51], [0.67, 3.67, 37.52], [3.84, 0.23, 37.21], [1.4, 2.51, 36.37], [4.74, 1.49, 35.92], [2.94, 3.52, 35.92], [0.5, 3.53, 34.73], [2.3, 1.49, 34.73], [3.84, 2.51, 34.28], [1.4, 4.79, 33.44], [3.11, 3.67, 33.14], [4.58, 1.35, 33.14], [2.24, 1.38, 31.63], [0.69, 3.66, 31.63], [3.89, 0.23, 31.4], [1.51, 2.55, 30.5], [4.85, 1.48, 30.06], [3.02, 3.52, 29.97], [0.59, 3.49, 28.79], [2.46, 1.46, 28.84], [4.05, 2.32, 28.37], [1.19, 5.01, 27.65], [3.42, 3.15, 26.81], [0.06, 1.13, 27.43]], "largest_force_eV_per_A": 0.066}, "notes_on_the_results": {"warnings": ["The slab of SiO₂ carries a field, by which its levels are put 0.90 eV higher at the interface than in its middle. The values are less sure for that.", "Alone, the slab of SiO₂ has states deep in its gap, as a face that isn't fully reconstructed does. Its bare levels, the dipole and the work may therefore be far from a real surface's, and so may the line-up where the crystals hardly bond.", "The joined cell has rearranged, moving an atom of O in SiO₂ by 1.9 Å, and another search could end elsewhere.", "The crystals have begun to react or mix, and the values include that. These atoms have lost at least half of their shortest bonds to their own crystal, and are bonded to the other: 1 O of ZnWO₄ (from Zn to Si).", "Alone, the slab of SiO₂ has rearranged, moving an atom of O by 1.9 Å. Its bare levels are that slab's, and the work is measured against it."]}, "run_times": ["structure search with the learned potential PET-MAD and D3 (252 atoms): 742 s on 16 vCPUs (AMD EPYC).", "r²SCAN+rVV10 potentials and edges of a bulk crystal in our DFT code, 2 runs (9 to 12 atoms): 8 to 11 s each on 16 vCPUs (AMD EPYC, Intel Xeon).", "HSE06 band edges of a bulk crystal in our DFT code, 2 runs (9 to 12 atoms): 9 to 16 s each on 16 vCPUs (AMD EPYC).", "r²SCAN+rVV10 relaxation of a slab in our DFT code, 3 runs (108 to 252 atoms): 180 to 630 s each on 16 vCPUs (AMD EPYC, Intel Xeon).", "r²SCAN+rVV10 single point of a slab in our DFT code, 3 runs (108 to 252 atoms): 32 to 301 s each on 16 vCPUs (AMD EPYC)."]}